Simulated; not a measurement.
{"reaction": "MoO2(NH2)Cl + NH3 → MoO2(NH2)2 + HCl", "what": "Protolysis in the gas: the NH2 of NH3 takes the place of Cl on Mo, and that leaves with its H.", "about": "One reaction of two uncharged molecules in the gas. The first is a precursor for atomic layer or chemical vapour deposition, a fragment of one or the product of its earlier exchanges, and the other a co-reactant, etchant, by-product or radical that it may meet. Such reactions run where doses overlap, and are only analogues of those on a surface. The reaction was listed by rule, so the same pair may react faster in another way, and its molecules may never have been made. Each is taken as a monomer, though some, such as BH3 and many of Al's, dimerise. Formulas show which atoms are joined, and no multiple bonds.", "method": {"program": "PySCF 2.15.1, in Gaussian basis sets with density fitting. Elements beyond Kr have scalar-relativistic core potentials, and lighter ones no relativity.", "search": "The learned potential OrbMol-v2 searched each molecule's shapes, conformers and spins. It sought the path from random guesses with the bonds half made, and by drawing the free molecules together, and followed each saddle down on both sides. Isomers of one complex are taken to interconvert freely.", "structures": "The lowest few forms of each molecule and the lowest path's saddles were relaxed in ωB97X-D3(BJ), in def2-TZVP with def2-SVP on C and H. So were that path's intermediates, and the reactants' complex and the deepest one where the potential binds them by over 34 kJ/mol, in one whole spin. That functional also gave the harmonic vibrations (by finite differences), the dipoles, the Mayer bond orders and the Hirshfeld charges, whose free atoms are spherical, spin-restricted Hartree–Fock ones.", "energies": "Single points on those structures in def2-TZVPD, with no counterpoise correction. ωB97M-V is the main method, and each molecule has the spin that is lowest in it. Open shells are unrestricted, and so is a singlet saddle, pair's complex or molecule with a partly filled d shell, where ωB97X-D3(BJ) finds that lower. Those states were tested for stability only in that functional, from which the others start. The d⁰ molecules of Cr, Ru and Os were tested too, unless a doubt says otherwise, but are taken as open shells only where all four functionals prefer that by 8 kJ/mol or more, since exact exchange favours it. Other singlet molecules are restricted and untested. r²SCAN has no exact exchange, and usually puts barriers too low. Spin–orbit coupling is left out, but for the levels of free O, OH and halogen atoms, which are from separate first-order PBE0 runs in our DFT code.", "CCSD(T)": "On restricted Hartree–Fock orbitals with a frozen core, in def2-TZVPP, plus MP2's change on going to def2-QZVPP. It isn't extrapolated to a complete basis. Transition metals' outer s and p shells, and the d shells of Ga to Br and In to I, are correlated in these valence bases with no counterpoise correction, which overbinds their saddles and complexes (by up to 26 kJ/mol, or 39%, in a few tests in MP2).", "thermal_terms": "Ideal gases at 1 bar, of rigid rotors with unscaled harmonic vibrations, each in one conformer. The entropy of modes under about 100 cm⁻¹ is damped by Grimme's formula. All the methods share these terms.", "rates": "Transition-state theory from the free reactants over each saddle, with Eckart's tunnelling. That is in series with their meeting, as hard spheres 5 Å across, and with the products' parting, by detailed balance with such a meeting (or for a single product, with its falling apart at kT/h). They're forward rates, in the limit of high pressure, with any complex in a steady state. An error of 10 kJ/mol changes one eightfold at 300 °C. The shared entropies' error can be tenfold too, and isn't in the spread."}, "known_errors": ["Against measurements on small molecules, ωB97M-V missed three of our five marks. Its reaction enthalpies are off by 7 kJ/mol on average (8%) in 27 cases with no transition metal, which passed, and by 20 (24%) in 14 with one, which missed. Its 16 rates of abstraction are off threefold on average, which passed. Its 12 other rates are off twentyfold, and their changes between like cases by 106%, which missed. The worst are its only two of transition metals: Ti(NMe2)4 with NH3 is ten million times too slow, for no known reason, and Fe(CO)4 with H2, which changes spin, 20,000 times too fast. Its 20 activation energies are off by 7 kJ/mol (42%), which missed. In that order CCSD(T), which lacks that Ti case, is off by 6%, 16%, elevenfold, eightfold and 21%. Four more cases have no calculated rate. Nearly all the rates are of silanes and germanes, and none is of Mo, W, Ru, Rh or Ir, nor of an exchange between centres, a silylation, an addition to an oxo or a transfer of O.", "In 47 random cases with a rate, most of them small, a separate search from other random starts gave one over ten times higher in 1 (2%), by 300,000 times, and over ten times lower in 2.", "DFT refines only the potential's lowest saddle for a stage, unless that fails. "], "molecules": {"MoO2(NH2)Cl": {"spin": "singlet", "reacting_bonds": ["Mo–Cl 2.27 Å, order 0.95"], "charges_e": ["Mo +0.91"], "dipole_D": 3.86, "symmetry_number": 1}, "NH3": {"spin": "singlet", "reacting_bonds": ["H–N 1.01 Å, order 1.00"], "dipole_D": 1.7, "symmetry_number": 3}, "MoO2(NH2)2": {"spin": "singlet", "reacting_bonds": ["Mo–N 1.93 Å, order 1.02"], "charges_e": ["Mo +0.94"], "dipole_D": 3.9, "symmetry_number": 2}, "HCl": {"spin": "singlet", "reacting_bonds": ["H–Cl 1.28 Å, order 0.99"], "dipole_D": 1.26, "symmetry_number": 1}}, "reaction_enthalpy_at_298_K_kJ_mol": {"ωB97M-V": 58.1, "PW6B95-D3(BJ)": 63.3, "PBE0-D3(BJ)": 62.1, "r²SCAN-D4": 64.4, "CCSD(T)": 63.0, "range": "6.3 kJ/mol, 10% of their mean size", "signs": "agree"}, "of_which_zero_point_kJ_mol": -10.6, "reaction_entropy_at_298_K_J_mol_K": -6.3, "ωB97M-V_reaction_free_energy_at_1_bar_kJ_mol": {"100 °C": 60.4, "200 °C": 60.6, "300 °C": 60.6, "400 °C": 60.4}, "paths": [{"whole_spin": "singlet", "tries": 240, "path": "The lowest found. A lower one may exist.", "stages": [{"saddle_between": "the reactants' complex and the products' complex, by descents in DFT", "imaginary_mode_cm-1": "614i", "enthalpy_over_the_free_reactants_at_298_K_kJ_mol": {"ωB97M-V": 53.9, "PW6B95-D3(BJ)": 58.4, "PBE0-D3(BJ)": 45.9, "r²SCAN-D4": 44.5, "CCSD(T)": 57.5, "range": "13.9 kJ/mol, 27% of their mean size", "signs": "agree"}, "of_which_zero_point_kJ_mol": -6.1, "entropy_at_298_K_J_mol_K": -146.5, "parting": ["Mo–Cl 3.25 Å, order 0.21", "H–N 1.38 Å, order 0.31"], "forming": ["Mo–N 2.05 Å, order 0.78", "H–Cl 1.48 Å, order 0.64"], "charge_on_the_first_reactants_atoms_e": -0.1, "structure_Å": "Mo 0.00 0.00 0.00; Cl -2.37 1.25 -1.84; N 0.29 -0.62 -1.78; H 0.01 -0.05 -2.57; H 0.87 -1.40 -2.04; O 0.38 1.60 0.27; O 0.94 -0.97 0.98; N -1.97 -0.24 0.52; H -2.39 0.43 -0.61; H -2.31 -1.20 0.59; H -2.28 0.27 1.34"}], "lowest_complexes_found": [{"what": "the reactants' complex", "enthalpy_over_the_free_reactants_at_298_K_kJ_mol": {"ωB97M-V": -53.3, "PW6B95-D3(BJ)": -51.3, "PBE0-D3(BJ)": -54.8, "r²SCAN-D4": -56.5, "range": "5.2 kJ/mol, 10% of their mean size", "signs": "agree"}, "entropy_at_298_K_J_mol_K": -143.7, "parting": ["Mo–Cl 2.35 Å, order 0.88", "H–N 1.01 Å, order 0.97"], "forming": ["Mo–N 2.35 Å, order 0.37", "H–Cl 2.93 Å, order 0.00"], "charge_on_the_first_reactants_atoms_e": -0.23}]}], "rates": {"°C": [100, 200, 300, 400], "log10_rate_constant_cm3_per_molecule_and_s": {"ωB97M-V": [-21.7, -19.9, -18.7, -17.9], "PW6B95-D3(BJ)": [-22.4, -20.5, -19.2, -18.3], "PBE0-D3(BJ)": [-20.5, -19.0, -18.0, -17.2], "r²SCAN-D4": [-20.4, -18.9, -17.9, -17.1], "CCSD(T)": [-22.2, -20.3, -19.1, -18.1], "range": [2.0, 1.6, 1.3, 1.2]}, "ωB97M-V_log10_chance_per_collision": [-12.4, -10.7, -9.6, -8.8], "ωB97M-V_limited_at_300_°C_by": "a saddle", "ωB97M-V_tunnelling_factor_at_the_highest_saddle": [1.0, 0.99, 0.98, 0.98]}, "run_times": ["search over shapes, conformers and spins, with the learned potential OrbMol-v2, 4 runs (2 to 9 atoms): 10 to 38 s each on 4 vCPUs (AMD EPYC).", "ωB97X-D3(BJ) relaxations and vibrations, and single points in four functionals, in PySCF, 2 runs (7 to 9 atoms): 197 to 219 s each on 8 vCPUs (AMD EPYC).", "ωB97X-D3(BJ) relaxations and vibrations, and single points in four functionals, in PySCF, 2 runs (2 to 4 atoms): 8 to 16 s each on 4 vCPUs (AMD EPYC).", "search for a reaction's path, with the learned potential OrbMol-v2, 2 runs (11 atoms): 214 to 266 s each on 16 vCPUs (AMD EPYC, Intel Xeon).", "ωB97X-D3(BJ) saddle search and vibrations, and single points in four functionals, in PySCF (11 atoms): 1,318 s on 8 vCPUs (AMD EPYC).", "ωB97X-D3(BJ) relaxation of a complex, its vibrations, and single points in four functionals, in PySCF (11 atoms): 441 s on 8 vCPUs (AMD EPYC).", "CCSD(T) in a triple-zeta basis, and MP2 in that and a quadruple-zeta one, in PySCF (11 atoms): 1,393 s on 16 vCPUs (Intel Xeon).", "CCSD(T) in a triple-zeta basis, and MP2 in that and a quadruple-zeta one, in PySCF, 2 runs (7 to 9 atoms): 373 to 557 s each on 8 vCPUs (AMD EPYC).", "CCSD(T) in a triple-zeta basis, and MP2 in that and a quadruple-zeta one, in PySCF, 2 runs (2 to 4 atoms): 4 to 8 s each on 4 vCPUs (AMD EPYC)."]}